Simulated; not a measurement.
{"fragment": "AlH(CH3)", "formula": "AlCH4", "covered_by": "CH3*, about 10.2 a nm²", "face": "γ-TiAl(110)", "about": "Part of a network of reactions for the thermal atomic layer deposition of TiAl on itself. The slab was cut from the crystal at rev-vdW-DF2's lattice (a = 2.808, c = 4.064 Å), and is 8.4 Å thick, with its lowest 57% of atoms held and Al outermost. Its indices are those of the usual four-atom cell, whose a is √2 times that one. In rev-vdW-DF2 it had the lowest surface energy, by only 1 to 3%, of 8 endings of 5 low-index faces that aren't polar, each in its smallest cell, at chemical potentials midway between those of the film's equilibria with its two neighbouring solids. In rev-vdW-DF2's tests of this slab with Cl, CO and an adatom, a finer k-mesh than the energies' moved an energy of adsorption by up to 0.02 eV (1.3%), a wider cell (where the site was the same) by 0.02 eV (1.4%), and more held layers by 0.09 eV (6.0%), where the percentages are of those energies' mean size. The film is taken to be this form of the crystal, though it may grow in another, or be amorphous. The clean slab has no moment in rev-vdW-DF2, but r²SCAN+rVV10 has a magnetic state that is 5 meV an atom lower, which isn't used.", "method": "Plane-wave PAW DFT. rev-vdW-DF2 made the structures and vibrations, from starts that learned potentials proposed, and r²SCAN+rVV10, optB88-vdW and RPBE are single points on those structures. optB88-vdW is close kin to rev-vdW-DF2, so their agreement shows little. RPBE has no dispersion, so it binds large fragments too weakly, to the slab and to each other. A star marks what is adsorbed. Energies are electronic, with no zero-point energy unless they say so. PET-MAD ran with D3 dispersion.", "no_result": "In DFT no start left it on the surface with the layer and the slab whole, and with no bond to a spectator that would count here as another species. That doesn't show that it can't bind.", "run_times": ["a search for a fragment's layers with the learned potential PET-MAD (172 atoms): 9,040 s on 16 vCPUs (AMD EPYC).", "anneals by molecular dynamics, and relaxations with a learned potential, and not DFT (140 atoms): 114 s on one shared H100.", "relaxations with a learned potential, and not DFT, 2 runs (140 to 146 atoms): 1 to 2 s each on one shared H100.", "rev-vdW-DF2 relaxation of a slab, 5 runs (140 to 146 atoms): 107 to 260 s each on 16 vCPUs (AMD EPYC).", "rev-vdW-DF2 single point on a slab, with a search for lower electronic states, 2 runs (140 atoms): 35 to 463 s each on 16 vCPUs (AMD EPYC).", "a search for a fragment's poses with the learned potential PET-MAD (90 atoms): 249 s on 16 vCPUs (Intel Xeon).", "a search for a fragment's poses among spectators with the learned potential PET-MAD (146 atoms): 1,440 s on 16 vCPUs (AMD EPYC).", "r²SCAN+rVV10 single point on a slab, with a search for lower electronic states (140 atoms): 259 s on 16 vCPUs (AMD EPYC).", "optB88-vdW single point on a slab, with a search for lower electronic states (140 atoms): 92 s on 16 vCPUs (AMD EPYC).", "RPBE single point on a slab, with a search for lower electronic states (140 atoms): 59 s on 16 vCPUs (AMD EPYC)."]}